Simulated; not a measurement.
{"material": "I4/mmm MoSi₂(001) on Cmcm CaPtO₃(011)", "family": "metals on semiconductors and insulators", "design": {"substrate": "CaPtO3", "film": "MoSi2", "fit": 1}, "method": "One abrupt interface between two stoichiometric slabs in vacuum, at 0 K, with the film strained to the substrate. Indices are on the axes of each space group's standard setting. Each crystal was relaxed beforehand in r²SCAN+rVV10 in VASP. The learned potential PET-MAD ranked its faces and endings, and with D3 chose the arrangement, and but for magnetic metals and some other magnets set the film's thinning and inner displacements and each slab's far face, which DFT holds as they are. r²SCAN+rVV10 in our DFT code (PAW, 480 eV, dipole correction) relaxed up to 6 Å on each side of the interface, and the same atoms of each slab alone, for up to three pairs of endings. The values are those of the pair with the highest work of separation less the cost of its two cuts, which is the potential's less what the bare slabs gain in DFT. Band edges are those of the unstrained bulk crystals in HSE06, plus any spin–orbit shift from r²SCAN in VASP, lined up by the atoms' potentials in each slab's middle, and followed to the interface along any field there.", "check_against_measurements": {"summary": "The barriers were compared with published measurements on 249 pairs, whatever face was measured and with a pair's two barriers related by its measured gap, and were 0.45 eV off for electrons and 0.53 for holes (root mean square), with the largest misses on wide gaps. Their differences between two substrates under one metal beat predicting none, though for electrons only narrowly without the gaps of over 5 eV, but those between two metals on one substrate didn't: they were 0.44 eV off against 0.38, though 70% of those measured at 0.2 eV or more had the right sign. The works were compared with those of 62 pairs, mostly from liquid drops on ceramics or glass and then raised by 28% (the median by which the solid metals' calculated surface energies exceed their liquids' measured surface tensions), and were 0.76 J/m² too high on average, most of all on nitrides, SiC and diamond, and their differences were worse than predicting none (1.04 against 0.54 J/m²). The dipole is unchecked. Where two metals' barriers were calculated to differ by 0.65 eV or more, the measured difference was typically a third of that, so a ranking of metals is the calculation's, and may not hold in real contacts. The 25 electron barriers that were calculated at 0.6 eV or less, with 1.5 eV or more for holes, were 0.5 eV too low on average. About a fifth of the library was added after this comparison: most of its magnets, ordered alloys and semimetals, every crystal of over 24 atoms, and those with Pr, Nd or a noble gas. Eleven electron barriers with those metals, seven of them Cr's, were then 0.77 eV off, or 0.43 without Cr on BN, which was 2.2 eV too low. Three more were stopped unfinished.", "properties": {"electron barrier": {"bar": "missed, with an error in a change of substrate of 0.63 eV, against a bar of 0.40 and 1.31 for predicting no change", "least_change_taken_as_resolved": "0.65 eV"}, "hole barrier": {"bar": "missed, with an error in a change of substrate of 0.80 eV, against a bar of 0.40 and 1.71 for predicting no change", "least_change_taken_as_resolved": "0.8 eV"}}, "failed": {"a barrier's change between two metals on one substrate": "an error of 0.44 eV, against a bar of 0.40 and 0.38 for predicting no change", "work of separation": "an error in a change of 1.04 J/m², against a bar of 0.45 and 0.54 for predicting no change"}}, "known_limit": "Against measurements of liquid metals on crystals with a gap, this method's works of separation did worse than predicting no change. They are those of ideal, clean faces, and can be many times the measured ones, above all on diamond, SiC and nitrides. Our DFT code often warns that a k-mesh, which is shifted off Γ, lacks the crystal's symmetry. For 107 bulk crystals with that warning, the HSE06 gaps were within 0.1 eV of VASP's. Its effect on the slabs is untested.", "warnings": ["Nothing tests how far the two crystals would react in time, or whether this interface could be grown. Other faces, endings or oxygen contents can give very different values."], "caution": "Some of these results are doubtful; see the notes after them.", "substrate": {"formula": "CaPtO3", "space_group": "Cmcm", "lattice_lengths_A": [3.142, 9.849, 7.357], "face": "(011)", "cells_in_the_ending": 1, "outer_planes_before_relaxing": "O₂, O at 0.6 Å, Ca₂Pt₂ at 1.0 Å, O at 1.5 Å", "on_the_relaxed_bare_face": "each element's outermost atom lies at a depth of 0.0 Å for O, 0.8 Å for Ca and 0.9 Å for Pt", "hse06_gap_eV": 3.11, "r2scan_rvv10_gap_without_spin_orbit_coupling_eV": 1.64, "spin_orbit_coupling_included": true, "bare_ionisation_energy_eV": 7.15, "bare_electron_affinity_eV": 4.04}, "film": {"formula": "MoSi2", "space_group": "I4/mmm", "lattice_lengths_A": [3.198, 3.198, 7.817], "face": "(001)", "cells_in_the_ending": 1, "outer_planes_before_relaxing": "Si, Mo at 1.3 Å, Si at 2.6 Å", "on_the_relaxed_bare_face": "each element's outermost atom lies at a depth of 0.0 Å for Si and 1.3 Å for Mo", "note": "The lattice lengths are the unstrained crystal's, and the bare levels the strained film's.", "bare_work_function_eV": 4.62}, "fit": "4 cells of MoSi₂(001) on 1 of CaPtO₃(011), with [100] along [100], in 38.6 Å² and 116 atoms; the film is strained by −1.8% and −3.9% in the plane and +1.6% along its normal", "values": {"electron_barrier_eV": 2.11, "hole_barrier_eV": 1.0, "work_of_separation_J_per_m2": 4.52, "shortest_distance_across_A": 1.61, "interface_dipole_eV": -1.52}, "standard_errors": {"electron_barrier_eV": 0.07, "hole_barrier_eV": 0.07, "interface_dipole_eV": 0.07}, "definitions": {"electron_barrier_eV": "The substrate's conduction edge less the Fermi level.", "hole_barrier_eV": "The Fermi level less the substrate's valence edge.", "work_of_separation_J_per_m2": "The energy to part the interface into two relaxed slabs, with the film still strained.", "shortest_distance_across_A": "The shortest distance between an atom of the substrate and one of the film.", "interface_dipole_eV": "How far joining raises the film's levels against the substrate's, from where a common vacuum level puts them.", "standard_errors": "Rough allowances for tied endings, a field in a slab, charge in r²SCAN's bands or a semimetal's gap on the k-mesh. They aren't statistical, and leave out the method's own error."}, "search": ["the learned potential PET-MAD, with D3's dispersion, relaxed 32 placings, and has a work of separation of 4.25 J/m² for this one", "CaPtO₃ ends, before relaxing and in one cell of its face, in O₂, O at 0.6 Å, Ca₂Pt₂ at 1.0 Å, O at 1.5 Å", "MoSi₂ ends, before relaxing and in one cell of its face, in Si, Mo at 1.3 Å, Si at 2.6 Å"], "other_endings": [], "bonding": "shortest distance across 1.61 Å (Si–O, the film's atom first); contacts within 1.17 times their covalent radii and 0.7 Å of both atoms' shortest: Si–O 10.4 per nm² at 1.61–1.67 Å, Mo–Pt 2.6 per nm² at 2.91 Å", "structure": {"cell_A": [[3.142, 0.0, 0.0], [0.0, 12.293, 0.0], [0.0, 0.0, 48.0]], "symbols": "O O O Ca Pt Pt Ca O O O O O O Ca Pt Pt Ca O O O O O O Ca Pt Pt Ca O O O O O O Ca Pt Pt Ca O O O O O O Ca Pt Pt Ca O O O O O O Ca Pt Pt Ca O O O O O O Ca Pt Pt Ca O O O O O O Ca Pt Pt Ca O O O Si Mo Si Si Mo Si Si Mo Si Si Mo Si Si Mo Si Si Mo Si Si Mo Si Si Mo Si Si Mo Si Si Mo Si Si Mo Si Si Mo Si", "substrate_atoms": 80, "positions_from_the_learned_potential_A": [[1.57, 2.18, 6.58], [3.14, 4.69, 6.52], [3.14, 7.94, 6.98], [1.57, 0.0, 7.65], [0.0, 3.03, 7.52], [1.57, 9.11, 7.46], [1.57, 5.94, 7.41], [3.14, 10.44, 7.74], [3.14, 1.27, 8.54], [1.57, 3.84, 8.58], [0.0, 6.23, 9.42], [1.57, 8.82, 9.45], [1.57, 11.92, 10.01], [3.14, 3.97, 10.43], [1.57, 7.05, 10.43], [3.14, 0.86, 10.49], [0.0, 10.12, 10.51], [1.57, 2.08, 10.96], [1.57, 5.31, 11.44], [0.0, 7.87, 11.47], [1.57, 10.2, 12.38], [3.14, 0.47, 12.43], [3.14, 3.63, 12.93], [1.57, 7.92, 13.41], [0.0, 11.01, 13.41], [1.57, 4.86, 13.41], [1.57, 1.8, 13.42], [0.0, 6.09, 13.9], [0.0, 9.25, 14.4], [1.57, 11.82, 14.45], [3.14, 1.85, 15.32], [1.57, 4.41, 15.38], [1.57, 7.58, 15.88], [3.14, 11.87, 16.35], [1.57, 2.66, 16.36], [0.0, 8.81, 16.36], [0.0, 5.74, 16.37], [1.57, 10.03, 16.84], [1.57, 0.9, 17.35], [0.0, 3.47, 17.4], [1.57, 5.79, 18.27], [0.0, 8.36, 18.32], [0.0, 11.52, 18.83], [1.57, 3.52, 19.3], [0.0, 6.6, 19.31], [1.57, 0.46, 19.31], [1.57, 9.69, 19.32], [0.0, 1.68, 19.79], [0.0, 4.85, 20.29], [1.57, 7.41, 20.35], [0.0, 9.74, 21.22], [1.57, 0.01, 21.27], [1.57, 3.18, 21.77], [3.14, 7.47, 22.25], [1.57, 10.55, 22.26], [0.0, 4.4, 22.26], [0.0, 1.34, 22.26], [1.57, 5.63, 22.74], [1.57, 8.79, 23.24], [0.0, 11.36, 23.29], [1.5, 1.33, 24.14], [3.01, 3.86, 24.18], [0.19, 7.23, 24.72], [1.58, 11.56, 25.24], [3.07, 2.08, 25.2], [1.79, 8.43, 25.19], [1.38, 5.21, 25.23], [0.22, 9.67, 25.73], [3.13, 0.44, 26.37], [1.48, 2.84, 26.24], [2.86, 5.11, 26.87], [2.02, 8.01, 27.1], [2.3, 10.71, 29.37], [3.0, 3.16, 27.95], [2.2, 6.37, 28.19], [0.22, 0.24, 29.44], [0.43, 9.17, 28.2], [1.26, 2.05, 29.4], [2.03, 4.72, 29.39], [1.86, 7.92, 29.52], [1.92, 10.88, 41.48], [0.35, 0.12, 40.17], [1.92, 10.88, 38.92], [0.35, 9.35, 37.6], [1.92, 10.88, 36.3], [0.35, 0.13, 34.98], [1.93, 10.91, 33.65], [0.35, 0.12, 32.33], [1.96, 10.81, 31.0], [1.92, 7.8, 41.48], [0.35, 9.34, 40.17], [1.92, 7.81, 38.92], [0.35, 6.27, 37.6], [1.92, 7.81, 36.3], [0.35, 9.36, 34.99], [1.93, 7.8, 33.72], [0.37, 9.34, 32.45], [1.92, 7.78, 31.12], [1.92, 4.73, 41.48], [0.35, 6.27, 40.17], [1.92, 4.73, 38.92], [0.35, 3.2, 37.6], [1.92, 4.74, 36.3], [0.35, 6.27, 35.0], [1.92, 4.73, 33.69], [0.35, 6.27, 32.46], [1.94, 4.78, 31.01], [1.92, 1.66, 41.48], [0.35, 3.2, 40.17], [1.92, 1.66, 38.92], [0.35, 0.13, 37.6], [1.92, 1.66, 36.3], [0.34, 3.19, 34.98], [1.91, 1.65, 33.62], [0.33, 3.21, 32.42], [1.87, 1.68, 30.93]], "relaxed_positions_A": [[1.57, 2.18, 6.58], [3.14, 4.69, 6.52], [3.14, 7.94, 6.98], [1.57, 0.0, 7.65], [0.0, 3.03, 7.52], [1.57, 9.11, 7.46], [1.57, 5.94, 7.41], [3.14, 10.44, 7.74], [3.14, 1.27, 8.54], [1.57, 3.84, 8.58], [0.0, 6.23, 9.42], [1.57, 8.82, 9.45], [1.57, 11.92, 10.01], [3.14, 3.97, 10.43], [1.57, 7.05, 10.43], [3.14, 0.86, 10.49], [0.0, 10.12, 10.51], [1.57, 2.08, 10.96], [1.57, 5.31, 11.44], [0.0, 7.87, 11.47], [1.57, 10.2, 12.38], [3.14, 0.47, 12.43], [3.14, 3.63, 12.93], [1.57, 7.92, 13.41], [0.0, 11.01, 13.41], [1.57, 4.86, 13.41], [1.57, 1.8, 13.42], [0.0, 6.09, 13.9], [0.0, 9.25, 14.4], [1.57, 11.82, 14.45], [3.14, 1.85, 15.32], [1.57, 4.41, 15.38], [1.57, 7.58, 15.88], [3.14, 11.87, 16.35], [1.57, 2.66, 16.36], [0.0, 8.81, 16.36], [0.0, 5.74, 16.37], [1.57, 10.03, 16.84], [1.57, 0.9, 17.35], [0.0, 3.47, 17.4], [1.57, 5.79, 18.27], [0.0, 8.36, 18.32], [0.0, 11.52, 18.83], [1.57, 3.52, 19.3], [0.0, 6.6, 19.31], [1.57, 0.46, 19.31], [1.57, 9.69, 19.32], [0.0, 1.68, 19.79], [0.0, 4.85, 20.29], [1.57, 7.41, 20.35], [0.0, 9.74, 21.22], [1.57, 0.01, 21.27], [1.57, 3.18, 21.77], [3.14, 7.47, 22.25], [1.57, 10.55, 22.26], [0.0, 4.4, 22.26], [0.0, 1.34, 22.26], [1.57, 5.63, 22.74], [1.57, 8.79, 23.24], [0.0, 11.36, 23.29], [1.51, 1.32, 24.17], [3.03, 3.85, 24.2], [0.18, 7.22, 24.72], [1.6, 11.56, 25.25], [3.08, 2.08, 25.23], [1.78, 8.43, 25.18], [1.4, 5.22, 25.21], [0.21, 9.68, 25.72], [3.14, 0.43, 26.44], [1.49, 2.83, 26.27], [2.9, 5.14, 26.86], [1.98, 8.02, 27.1], [2.28, 10.74, 29.35], [3.02, 3.21, 27.94], [2.18, 6.38, 28.18], [0.18, 0.27, 29.33], [0.4, 9.16, 28.17], [1.2, 2.07, 29.4], [1.99, 4.7, 29.37], [1.85, 7.94, 29.5], [1.92, 10.84, 41.47], [0.35, 0.09, 40.17], [1.92, 10.85, 38.92], [0.35, 9.31, 37.59], [1.92, 10.85, 36.3], [0.35, 0.1, 34.95], [1.93, 10.87, 33.62], [0.37, 0.09, 32.23], [1.95, 10.75, 30.98], [1.92, 7.77, 41.47], [0.35, 9.31, 40.17], [1.92, 7.77, 38.92], [0.35, 6.24, 37.59], [1.92, 7.78, 36.3], [0.35, 9.33, 34.97], [1.93, 7.77, 33.7], [0.36, 9.29, 32.41], [1.92, 7.73, 31.1], [1.92, 4.7, 41.47], [0.35, 6.23, 40.17], [1.92, 4.7, 38.92], [0.35, 3.16, 37.59], [1.92, 4.7, 36.3], [0.35, 6.23, 34.98], [1.92, 4.69, 33.66], [0.36, 6.24, 32.42], [1.94, 4.78, 30.99], [1.92, 1.62, 41.47], [0.35, 3.16, 40.17], [1.92, 1.63, 38.92], [0.35, 0.09, 37.59], [1.92, 1.63, 36.3], [0.35, 3.15, 34.95], [1.92, 1.62, 33.58], [0.33, 3.18, 32.37], [1.9, 1.65, 30.86]], "largest_force_eV_per_A": 0.027}, "notes_on_the_results": {"warnings": ["The slab of CaPtO₃ carries a field, by which its levels are put 0.50 eV higher at the interface than in its middle. The values are less sure for that.", "Alone, the slab of CaPtO₃ has states deep in its gap, as a face that isn't fully reconstructed does. Its bare levels, the dipole and the work may therefore be far from a real surface's, and so may the line-up where the crystals hardly bond.", "The joined cell has rearranged, moving an atom of O in CaPtO₃ by 2.1 Å, and another search could end elsewhere.", "The crystals have begun to react or mix, and the values include that. These atoms have lost at least half of their shortest bonds to their own crystal, and are bonded to the other: 3 O of CaPtO₃ (from Pt to Si) and 1 Pt of CaPtO₃ (from O to Si)."]}, "run_times": ["structure search with the learned potential PET-MAD and D3 (116 atoms): 267 s on 16 vCPUs (AMD EPYC).", "r²SCAN+rVV10 potentials and edges of a bulk crystal in our DFT code (10 atoms): 5 s on 16 vCPUs (AMD EPYC).", "HSE06 band edges of a bulk crystal in our DFT code (10 atoms): 6 s on 16 vCPUs (AMD EPYC).", "r²SCAN+rVV10 relaxation of a slab in our DFT code, 3 runs (36 to 116 atoms): 78 to 533 s each on 16 vCPUs (Intel Xeon).", "r²SCAN+rVV10 single point of a slab in our DFT code, 3 runs (36 to 116 atoms): 29 to 499 s each on 16 vCPUs (Intel Xeon)."]}